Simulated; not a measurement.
{"film": "amorphous In–Ga–Zn oxide (In:Ga:Zn = 2:1:1)", "defect": "one H in an oxygen vacancy", "series": "Single H atoms in oxygen vacancies in amorphous In–Ga–Zn oxide (In:Ga:Zn = 2:1:1), from site to site", "method": "Plane-wave PAW DFT in our DFT code, at the one k-point (¼, ¼, ¼) and at the film's own fixed lattice. r²SCAN found the structures, with the middle of a smooth cutoff at 330 eV in the searches and then at 540 eV. HSE06, DD-PBE0 and HISS are single points at those structures, at 510 eV. DD-PBE0 has 1/ε∞ = 0.267 of exact exchange, by the film's calculated ε∞, and HISS is a double range-separated hybrid. An even number of electrons was relaxed without spin, and then tested for a lower magnetic state in r²SCAN, but in the hybrids only at saddles with a narrow gap. \"HSE06, relaxed\" is no single point, but has each structure converged again in HSE06. At each charge DFT relaxed starting structures about the site, and for a full shell that stayed there a learned potential proposed more. The lowest form at the site was taken, which needn't be the lowest in the cell. Where hops were searched, it then settled, step by step, into any lower minimum that it reaches with its electrons kept, either over less than 0.2 eV or, if that minimum is no hop away, by a way no higher than its lowest hop. Values are for the settled form unless they say otherwise. Only forms with the H on metal were searched, and a hydroxyl beside trapped electrons may lie lower. Further electrons count as the defect's if a metal within 4.2 Å of the H has a good share of them, so their trap may be a new bond beside it. Some starts at −1 moved metals or an O by 1 to 3 Å to make room for one, and how fast such a form arises is unknown. The learned potential followed up only the first round of those starts, and only where that gave a new or lower form. A hop moves an O or H by over 1.5 Å to another site, or changes what an H is bonded to. It keeps any trapped electrons at every minimum and saddle on its way, and in r²SCAN has a barrier back of at least 0.15 eV. Its barrier is r²SCAN's highest saddle over the start, with no zero-point energy or correction for images. Where it has several, those within 0.1 eV of that one were tested too, and some lower ones, as where its prefactor is large. Its rate adds the waiting time over any of them that lengthens the wait by a quarter or more in some method. An untested one may still be the slowest. A rate is along that one way, and counts no time in any minimum but the start. A hop's end may fall further. A single hop may be undone, so these aren't the activation energies of diffusion. Climbing-image nudged elastic bands (NEBs) ran towards the likeliest neighbouring minima. A saddle was sought at each hump, and any that converged was relaxed down both sides, until saddles, or NEBs with no hump, joined the two ends, or a few rounds had run. The lowest hops found are given, with each sort of end in turn. Rates are from harmonic transition-state theory with quantum modes and no thermal expansion, times Skodje and Truhlar's tunnelling factor for a parabolic barrier. A prefactor is one saddle's rate divided by exp(−barrier/kT), so it includes the zero-point energy, which the barrier leaves out. Every method's rate has r²SCAN's prefactor, in which any other mode within 15 cm⁻¹ of zero counts as 15. The modes are the whole cell's, at the lower cutoff. Structures and charges are r²SCAN's. In, Ga and Zn count as bonded to O within 2.65, 2.35 and 2.5 Å, and to H within 2.45, 2.2 and 2.25. A bond to O is broken or made if it passes that by 0.15 Å on both sides. Coordinates are in Å from the O, the vacant site, the H or the middle of two H.", "film's_making": "The film is modelled by 8 cubic, periodic and stoichiometric cells of 171 atoms, with no surface and no hydrogen of their own. A learned potential cooled each from a melt, at 10 K/ps from 1,900 to 700 K, at no pressure. r²SCAN relaxed the cells to zero pressure, though a cube keeps a shear stress of about 1 GPa, and aged them: it put a vacancy (neutral, and +2) or a proton at each O, or a hydride beside each metal atom, relaxed, undid that and relaxed again, and kept any form that was over 0.04 eV lower with no O–O or metal–metal bond. A wider search can still find lower ones. A sputtered or ALD film isn't made so, and its structure may differ.", "known_errors": "At 34 sites r²SCAN's search was repeated with twice the effort and another seed. Of their 50 lowest barriers, 37 stayed within 0.05 eV. The rest moved by a median of 24%, and three several-fold, mostly as the defect began in another form. At the full cutoff and with opposite finite differences, 12 hops' r²SCAN prefactors moved by 0.08 of a decade (root mean square; 20%), but the harmonic approximation itself wasn't tested. Converged again in cells eight times as large, in r²SCAN at the lower cutoff, 61 barriers moved by 0.10 eV (root mean square; 12% of their mean), and most where the defect rearranges the film widely. Nine more had saddles whose filled level lay over r²SCAN's conduction edge or within 0.3 eV of it, and at least four of those ionised. Even with their electrons kept at the defect, the nine fell by 25% on average (17% in HSE06 at those structures), and two by over 75%. At the same structures, 31 r²SCAN barriers differed in VASP by 0.05 eV (root mean square; 6%). Against the RPA at the same structures, 36 barriers of defects with H were on average 12% lower in r²SCAN, and 7 to 8% in HSE06 and DD-PBE0, while HISS's scattered by 12%. For 24 of bare vacancies, the root mean square difference was 5% in HSE06 and DD-PBE0, 10% in r²SCAN and 14% in HISS.", "lab_check": "We found no measured barrier or rate that is known to be this defect's, so these values are unchecked. Models of films' anneals and transistors' drift that were built on like calculations have missed their tests against measurements.", "cell": {"atoms": "In36 Ga18 Zn18 O99", "side_Å": 13.11, "film's_density_g/cm³": 6.1}, "site": "cell 7, site 149 (In3Zn), an O that was chosen at random, apart from its cell's others", "charges": [{"charge": "+1", "start": {"vacant_O_site_in_the_perfect_film": {"its_metals_(and_how_many_O_each_has)": "Zn at 1.99 Å (4 O), In at 2.09 Å (5 O), In at 2.16 Å (5 O), In at 2.34 Å (6 O)", "Bader_charge_e": -1.29, "electron's_potential_energy_over_the_mean_at_O_eV": 0.42}, "hydrogen_is": "H on metal", "hydrogen": [{"nearest_O_Å": 2.525, "its_metals": "In at 1.80 Å (4 O)", "Bader_charge_e": -0.43}]}, "search": "36 relaxations at neighbouring places, 22 NEBs and 29 saddles", "ionising": "It can give electrons to the conduction band, as it becomes a hydroxyl. In r²SCAN the lowest such way found has its top 0.99 eV over the start. That is only an upper bound, and has no rate, since the band lies well over its true edge at this k-point.", "hops": [{"hop": "H moves among the metals", "saddles_on_the_way": 1, "H_moves_Å": [3.41], "film's_change": {"furthest_move": "O by 0.62 Å", "move_over_0.5_Å": "1 O", "bonds_made": "1 In–O"}, "saddle": {"its_unstable_mode_moves_most": "H", "hydrogen": [{"nearest_O_Å": 2.369, "its_metals": "In at 1.96 Å (4 O), In at 2.07 Å (5 O)", "Bader_charge_e": -0.42}], "atoms_within_3.5_Å_of_the_moving_H_xyz": "H 0.00 0.00 0.00; In -1.89 0.46 0.22; In 0.39 -1.95 -0.60; O -1.71 -1.62 -0.23; O 1.65 -0.62 -1.68; O -0.92 1.34 1.86; O 1.03 2.48 -0.41; O 2.08 -2.32 0.66; In 1.00 2.11 2.23; In 3.09 -0.51 1.09; Zn -0.82 -0.13 3.25; Ga 0.62 -0.62 -3.25; O -0.48 -2.01 -2.75; Zn 0.58 2.43 -2.39", "imaginary_wavenumber_cm⁻¹": 188}, "end": {"hydrogen_is": "H on metal", "hydrogen": [{"nearest_O_Å": 2.392, "its_metals": "In at 1.74 Å (4 O)", "Bader_charge_e": -0.35}]}, "end_over_the_start_eV": {"r²SCAN": 0.53, "HSE06": 0.67, "DD-PBE0": 0.69, "HISS": 0.86, "HSE06, relaxed": 0.63}, "barrier_eV": {"r²SCAN": 0.97, "HSE06": 0.97, "DD-PBE0": 0.98, "HISS": 1.03, "HSE06, relaxed": 0.98}, "barrier's_range_across_methods": {"eV": 0.06, "percent_of_their_mean": 6}, "zero-point_change_eV": -0.02, "rates": {"100 °C": {"prefactor_THz": 10.0, "log10_of_the_rate_per_second": {"r²SCAN": -0.1, "HSE06": -0.1, "DD-PBE0": -0.3, "HISS": -0.9, "HSE06, relaxed": -0.2}, "range_in_decades": 0.8, "H's_rate_over_D's": 1.4}, "250 °C": {"prefactor_THz": 9.4, "log10_of_the_rate_per_second": {"r²SCAN": 3.6, "HSE06": 3.6, "DD-PBE0": 3.5, "HISS": 3.1, "HSE06, relaxed": 3.5}, "range_in_decades": 0.5, "H's_rate_over_D's": 1.3}, "400 °C": {"prefactor_THz": 9.0, "log10_of_the_rate_per_second": {"r²SCAN": 5.7, "HSE06": 5.7, "DD-PBE0": 5.6, "HISS": 5.3, "HSE06, relaxed": 5.6}, "range_in_decades": 0.4, "H's_rate_over_D's": 1.3}}}, {"hop": "H moves among the metals", "saddles_on_the_way": 2, "H_moves_Å": [4.26], "film's_change": {"furthest_move": "O by 0.66 Å", "move_over_0.5_Å": "1 O", "bonds_broken": "1 In–O and 1 Zn–O"}, "saddle": {"its_unstable_mode_moves_most": "H", "hydrogen": [{"nearest_O_Å": 2.251, "its_metals": "Zn at 1.73 Å (4 O), Zn at 1.77 Å (4 O), Zn at 1.78 Å (4 O)", "Bader_charge_e": -0.44}], "atoms_within_3.5_Å_of_the_moving_H_xyz": "H 0.00 0.00 0.00; Zn 1.55 0.14 0.77; Zn -1.14 1.34 -0.20; Zn -0.82 -1.58 -0.02; O 0.66 2.11 0.43; O 1.07 -1.98 0.41; O -2.32 -0.13 -0.65; O -1.91 -1.86 1.65; O 3.11 0.14 -0.53; O -1.38 -2.52 -1.64; O 1.69 -0.88 -2.82; In 2.43 -2.15 -1.10; O -1.24 2.73 -1.68", "imaginary_wavenumber_cm⁻¹": 333}, "end": {"hydrogen_is": "H on metal", "hydrogen": [{"nearest_O_Å": 2.459, "its_metals": "Zn at 1.69 Å (3 O), Zn at 1.77 Å (4 O)", "Bader_charge_e": -0.44}]}, "end_over_the_start_eV": {"r²SCAN": 0.84, "HSE06": 0.89, "DD-PBE0": 0.91, "HISS": 0.96, "HSE06, relaxed": 0.88}, "barrier_eV": {"r²SCAN": 1.41, "HSE06": 1.53, "DD-PBE0": 1.57, "HISS": 1.82, "HSE06, relaxed": 1.51}, "barrier's_range_across_methods": {"eV": 0.4, "percent_of_their_mean": 26}, "zero-point_change_eV": -0.05, "rates": {"100 °C": {"prefactor_THz": 150.0, "log10_of_the_rate_per_second": {"r²SCAN": -4.9, "HSE06": -6.5, "DD-PBE0": -7.0, "HISS": -10.4, "HSE06, relaxed": -6.2}, "range_in_decades": 5.5, "H's_rate_over_D's": 1.2}, "250 °C": {"prefactor_THz": 140.0, "log10_of_the_rate_per_second": {"r²SCAN": 0.5, "HSE06": -0.6, "DD-PBE0": -1.0, "HISS": -3.4, "HSE06, relaxed": -0.4}, "range_in_decades": 3.9, "H's_rate_over_D's": 1.3}, "400 °C": {"prefactor_THz": 130.0, "log10_of_the_rate_per_second": {"r²SCAN": 3.5, "HSE06": 2.7, "DD-PBE0": 2.4, "HISS": 0.5, "HSE06, relaxed": 2.8}, "range_in_decades": 3.0, "H's_rate_over_D's": 1.3}}}]}], "note_on_the_runs": "A run of rough relaxations has up to four, with the time of all and the steps of the longest.", "run_times": ["rough r²SCAN relaxations of a search, in our DFT code, 9 runs (171 atoms): 371 to 798 s each on 8 vCPUs (AMD EPYC).", "rough r²SCAN bands, with their saddles and descents, in our DFT code, 22 runs (171 atoms): 116 to 2,533 s each on 8 vCPUs (AMD EPYC, Intel Xeon).", "r²SCAN saddle search and single point, in our DFT code, 3 runs (171 atoms): 315 to 364 s each on 8 vCPUs (AMD EPYC).", "single points in HSE06, DD-PBE0, HISS, with the search for lower states, in our DFT code, 3 runs (171 atoms): 39 to 105 s each on one H200.", "HSE06 saddle search and single point, in our DFT code, 2 runs (171 atoms): 29 to 30 s each on one H200.", "r²SCAN relaxation and single point, in our DFT code, 2 runs (171 atoms): 222 to 328 s each on 8 vCPUs (AMD EPYC).", "HSE06 relaxation and single point, in our DFT code, 2 runs (171 atoms): 23 to 30 s each on one H200.", "the whole cell's rough r²SCAN force constants, by finite differences, in our DFT code, 3 runs (171 atoms): 188 to 221 s each on one H200.", "single points in HSE06, DD-PBE0, HISS, with the search for lower states, in our DFT code (171 atoms): 51 s on one H100."]}